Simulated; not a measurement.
{"property": "energy of slip along a plane", "host": "TaP", "host_structure": "NbAs-type", "slip": "slip by [1 -1 0] on (1 1 2)", "series": ["The slip by [1 -1 0] on (1 1 2) in NbAs-type crystals", "Slip in NbAs-type TaP"], "definition": "It's the generalised stacking-fault energy: the excess over the perfect crystal, for each unit of area, as the crystal above a plane slips on that below. Its highest value is the unstable fault energy, and isn't a dislocation's Peierls barrier. On the straight path the atoms and the cell relax only along the normal. Its second half mirrors its first. On the free path they also relax sideways, at right angles to the vector. No atom relaxes along the vector, and the plane keeps its smallest cell, so a lower route may exist. This slip was chosen for its wide gap and short vector, and needn't be one that the crystal uses. Where the plane has unlike gaps between its layers of atoms, the curve is for one of them, which the structure shows.", "method": "r²SCAN, with plane waves and PAW, in a leaning periodic cell of 40 atoms with no vacuum, and one slip plane in its 22 Å. The learned potential PET-MAD mapped 187 shifts, up to 1.6 Å to either side of the straight path, in each of 2 gaps between atomic planes, and chose the gap. Its lowest route gave the free path's starts. The plane waves faded out smoothly about a cutoff of 330 eV, with Gaussian smearing of 0.2 eV, and energies are taken to zero width. It was relaxed on 7×6×2 (generalised) k-points, and its energy is on 12×9×2 (generalised). The DFT code's search for lower electronic states ran on each final structure, on the coarser mesh, and included magnetic ones. PBEsol, RPBE and LDA repeated the highest points as single points on r²SCAN's structures, at 300, 300 and 300 eV. The structures were scaled by 0.994 for PBEsol, 1.008 for RPBE and 0.988 for LDA, which brings the pure host to that functional's own volume. There is no spin–orbit coupling, and no vibration or temperature. Neighbours are listed out to 3.08 Å, or to 1.22 times the nearest one's distance if that is more.", "known_errors": "The energy of slip hasn't been checked against measurements. Cells half as long again moved six curves' tops by 0.3% on average. A search on a wider grid, with about four times the points, found no lower unbroken path for any of 20 curves drawn at random.", "geometry_r2SCAN": {"vector_in_the_printed_cells_ang": [4.7, 0.0, 0.0], "its_length_ang": 4.7, "gap_between_the_atomic_planes_ang": 1.811}, "straight_path": {"highest_energy_mJ_per_m2": {"r2SCAN": 3142, "PBEsol": 3090, "RPBE": 2824, "LDA": 3159}, "agreement": "The methods agree on the sign. They span 335, or 11% of their mean size.", "its_share_of_the_vector": 0.5, "steepest_slope_r2SCAN_GPa": 27.5, "curve_r2SCAN": {"share_of_the_vector": [0.062, 0.125, 0.188, 0.25, 0.312, 0.375, 0.438, 0.5], "energy_mJ_per_m2": [232, 853, 1646, 2354, 2760, 2952, 3082, 3142], "restoring_stress_GPa": [15.32, 25.54, 26.67, 19.29, 8.5, 5.04, 3.36, 0.0], "expansion_along_the_normal_ang": [0.01, 0.06, 0.12, 0.19, 0.25, 0.32, 0.4, 0.44], "shortest_distance_across_the_plane_ang": ["Ta–P 2.46", "Ta–P 2.43", "Ta–P 2.45", "Ta–P 2.48", "Ta–P 2.51", "Ta–P 2.57", "P–P 2.65", "P–P 2.69"]}, "at_the_highest_point_r2SCAN": {"on_the_coarser_mesh_mJ_per_m2": 3145, "nearest_inequivalent_atoms": [{"element": "Ta", "height_ang": -3.23, "neighbours_ang": "1 P at 2.493, 1 P at 2.503, 1 P at 2.527, 2 P at 2.537, 1 P at 2.549", "bader_charge_e": 1.35}, {"element": "P", "height_ang": -1.46, "neighbours_ang": "1 Ta at 2.493, 1 Ta at 2.503, 1 Ta at 2.528, 2 Ta at 2.538, 1 P at 2.695", "bader_charge_e": -1.18}, {"element": "Ta", "height_ang": -1.08, "neighbours_ang": "1 P at 2.528, 3 P at 2.539, 1 P at 2.780, 1 Ta at 2.824", "bader_charge_e": 1.13}, {"element": "P", "height_ang": 1.08, "neighbours_ang": "1 Ta at 2.552, 2 Ta at 2.562, 1 Ta at 2.600, 1 P at 2.695, 1 Ta at 2.780", "bader_charge_e": -1.1}, {"element": "Ta", "height_ang": 1.6, "neighbours_ang": "1 P at 2.480, 1 P at 2.490, 1 P at 2.552, 2 P at 2.562, 1 Ta at 2.824", "bader_charge_e": 1.15}, {"element": "P", "height_ang": 3.35, "neighbours_ang": "1 Ta at 2.480, 1 Ta at 2.490, 1 Ta at 2.519, 3 Ta at 2.530", "bader_charge_e": -1.36}], "cell_ang": [[4.7, 0.0, 0.0], [0.0, 6.16, 0.0], [-2.35, 2.804, 22.161]], "atoms_ang": ["P 0.000 1.771 0.956", "P 1.175 4.852 0.956", "Ta 2.350 0.895 1.317", "Ta 3.525 3.976 1.317", "P 2.350 2.668 3.126", "P 3.525 5.748 3.126", "Ta 0.000 1.792 3.491", "Ta 1.175 4.872 3.491", "P 0.000 3.564 5.304", "P 1.175 6.644 5.304", "Ta 2.350 2.688 5.656", "Ta 3.525 5.768 5.656", "P 2.350 4.461 7.469", "P 3.525 1.380 7.469", "Ta 0.000 3.585 7.853", "Ta 1.175 6.665 7.853", "P 0.000 5.357 9.621", "P 1.175 2.277 9.621", "Ta 2.350 4.481 10.008", "Ta 3.525 1.401 10.008", "P 0.000 6.254 12.162", "P 1.175 3.173 12.162", "Ta 2.350 5.378 12.687", "Ta -1.175 2.297 12.687", "P 2.350 7.150 14.436", "P -1.175 4.070 14.436", "Ta 0.000 6.274 14.762", "Ta 1.175 3.194 14.762", "P 0.000 8.046 16.593", "P 1.175 4.966 16.593", "Ta 2.350 7.170 16.967", "Ta -1.175 4.090 16.967", "P 2.350 2.782 18.772", "P -1.175 5.863 18.772", "Ta 0.000 8.067 19.132", "Ta 1.175 4.987 19.132", "P 0.000 3.679 20.943", "P 1.175 6.759 20.943", "Ta 2.350 2.803 21.306", "Ta -1.175 5.883 21.306"]}}, "free_path": "It leapt 1.1 Å sideways between two points, past a ridge that wasn't calculated, so it gives no barrier.", "perfect_crystal_r2SCAN": {"space_group": "I4_1md (109)", "unstrained_cell_to_which_the_indices_refer": {"a_ang": 3.323, "b_ang": 3.323, "c_ang": 11.389, "alpha": 90.0, "beta": 90.0, "gamma": 90.0}, "bulk_modulus_at_fixed_shape_and_sites_GPa": 214, "atoms": [{"element": "P", "neighbours_ang": "2 Ta at 2.524, 4 Ta at 2.534", "bader_charge_e": -1.34}, {"element": "Ta", "neighbours_ang": "2 P at 2.524, 4 P at 2.534", "bader_charge_e": 1.34}]}, "run_times": ["r²SCAN relaxation of the perfect crystal, in the DFT code (4 atoms): 161 s on 8 vCPUs (AMD EPYC).", "a search of paths of slip on the learned potential PET-MAD (24 atoms): 93 s on 16 vCPUs (AMD EPYC).", "r²SCAN single points of the perfect crystal, in the DFT code (40 atoms): 230 s on 8 vCPUs (AMD EPYC).", "r²SCAN relaxations and single points along a slip, in the DFT code, 24 runs (40 atoms): 344 to 1,862 s each on 16 vCPUs (AMD EPYC, AMD EPYC 9755, Intel Xeon).", "PBEsol search for the perfect crystal's volume, in the DFT code (4 atoms): 74 s on 8 vCPUs (Intel Xeon).", "PBEsol single points on r²SCAN's structures, in the DFT code (40 atoms): 273 s on 16 vCPUs (AMD EPYC).", "RPBE search for the perfect crystal's volume, in the DFT code (4 atoms): 83 s on 8 vCPUs (Intel Xeon).", "RPBE single points on r²SCAN's structures, in the DFT code (40 atoms): 439 s on 16 vCPUs (AMD EPYC).", "LDA search for the perfect crystal's volume, in the DFT code (4 atoms): 72 s on 8 vCPUs (Intel Xeon).", "LDA single points on r²SCAN's structures, in the DFT code (40 atoms): 325 s on 16 vCPUs (AMD EPYC)."]}